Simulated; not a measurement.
{"property": "migration barrier, by several methods", "host": "InGaAs2", "host_structure": "ordered zinc-blende", "defect": "interstitial Mg", "charge": 2, "unpaired_electrons": 0, "definition": "The highest point of the lowest path that was found on which the guest can travel without end in at least one direction, counted from the defect's lowest form (a form is a relaxed local minimum), at a fixed charge and spin. As for diffusion in equilibrium, the path needn't pass through that form, though a guest that starts there has to get out of it first. The guest may take a host atom's site while that atom stays beside it (within 3.3 Å for the lowest form, unless the path has a lower one, and about 4.7 Å on the way, or 0.3 Å more in the larger cell). It leaves out the energy to form the defect, and any trapping at others. That path is r²SCAN's, for travel within the (0 0 1) plane. Only this charge was tried. It needn't be the stable one at a given Fermi level.", "in_every_method": "The structures are r²SCAN's, in fixed supercells on the host's r²SCAN lattice, and the other methods' values are at those. A method shares the doubts of those that it builds on. There is no zero-point, thermal or spin–orbit term, and the two functionals have no added dispersion term. The values are for supercells with no spin polarisation, and a state with opposite moments on two parts of the defect can be lower. A charged cell has a uniform background, and no correction, which would nearly cancel in a barrier.", "check_against_measurements": "The measured barriers were of guests and vacancies, mostly in silicon, all under 2.1 eV, and none of a halogen. RPA+ and CCSD(T) came no nearer than r²SCAN. The search can miss a lower form or path, which no later method would mend, and a measured barrier can include trapping or be along a harder direction.", "methods": [{"method": "r²SCAN", "program": "dft", "how": "Plane-wave PAW DFT, on the host's r²SCAN lattice, with the supercell fixed and all atoms free. Forms were relaxed from many starts and joined by climbing-image elastic bands, in r²SCAN at 420 eV, in 64 sites with 2×2×2 k-points. The search then went on from its low forms and hops in 144 sites with one mean-value k-point. In all it took 79 relaxations and 24 bands in r²SCAN. r²SCAN's barrier is from single points on the deciding structures, at 520 eV with 2×2×2 k-points. Those runs were made earlier, and aren't among the times below.", "known_error": "It missed 20 measured barriers in covalent semiconductors by 0.11 eV on average (at worst 0.75 too low).", "barrier_eV": 0.87}, {"method": "HSE06", "program": "dft", "how": "r²SCAN's value, plus the change from r²SCAN to HSE06 in self-consistent single points, in 64 sites at 520 eV with 2×2×2 k-points.", "known_error": "It missed 20 measured barriers in covalent semiconductors by 0.14 eV on average (at worst 0.76 too low).", "barrier_eV": 0.88}, {"method": "RPA+ on r²SCAN's orbitals", "program": "dft", "how": "r²SCAN's value, plus the change from r²SCAN to exact exchange with random-phase correlation and a local short-range correction, evaluated once on r²SCAN's orbitals. That is for the whole cell of 64 sites at 500 eV, without the cores' correlation, at the one k-point (½, ½, 0).", "known_error": "It missed 19 measured barriers in covalent semiconductors by 0.11 eV on average (at worst 0.78 too low). Another k-point moved its change by up to 0.24 eV in a test with a small gap, and by 0.03 or less in four others.", "barrier_eV": 0.87, "each_run_with_its_scf": ["34.1 minutes on 32 vCPUs, with 27 GiB", "37.2 minutes on 32 vCPUs, with 27 GiB"]}, {"method": "RPA+ on HSE06's orbitals", "program": "dft", "how": "HSE06's value, plus the change from HSE06 to exact exchange with random-phase correlation and a local short-range correction, evaluated once on HSE06's orbitals. That is for the whole cell of 64 sites at 500 eV, without the cores' correlation, at the one k-point (½, ½, 0).", "known_error": "It missed 20 measured barriers in covalent semiconductors by 0.11 eV on average (at worst 0.77 too low). Other k-points moved its change by up to 0.05 eV in five hops in Si and Ge.", "doubts": ["Some of these results are doubtful; see the notes after them."], "barrier_eV": 0.87, "each_run_with_its_scf": ["64.6 minutes on 60 vCPUs, with 49 GiB", "52.8 minutes on 60 vCPUs, with 49 GiB"], "notes_on_the_results": {"doubts": ["The program warned of gap_may_close, as given below."]}}, {"method": "CCSD(T) embedded in RPA+", "program": "dft", "how": "The value in RPA+ on HSE06's orbitals, plus the change when coupled cluster with singles, doubles and perturbative triples replaces it for a region around the defect, in the same cell and at the same k-point. It keeps about 8 to 11 virtual natural orbitals for each occupied one, with an MP2 correction for more. The rest of the crystal stays in RPA+.", "known_error": "It missed 20 measured barriers in covalent semiconductors by 0.11 eV on average (at worst 0.73 too low). A larger region or more virtual orbitals moved it by up to 0.03 eV in five simple closed-shell hops.", "why_null": "It wasn't run, since a region of whole shells, with all the nearest neighbours of the atoms that change, would have over about 48 occupied orbitals, the limit that was set for these machines' memory.", "barrier_eV": null}], "warnings_in_those_runs": {"gap_may_close": "In an SCF for embedding: The band gap may be spurious or overestimated because this calculation uses exact exchange with too few k-points."}, "structures": {"about": "r²SCAN's places in the smaller cell, in Å, of the atoms near the change, at the minimum and then at the saddle, where like atoms are paired by nearness. The saddle needn't lie beside the minimum, so the arrows needn't show a single hop, and an atom's periodic image may be nearer to the guest than the place that is shown.", "unit_cell_ang": [[4.153, 0.0, 0.0], [0.0, 4.153, 0.0], [0.0, 0.0, 5.924]], "supercell_ang": [[0.0, 0.0, 11.847], [8.305, 8.305, 5.924], [-8.305, 8.305, -5.924]], "atoms": ["Mg 0.00 0.00 0.00 → 1.11 0.00 -0.76", "As 2.13 0.00 1.41 → 2.17 0.00 1.50", "As 0.00 -2.14 -1.41 → -0.03 -2.15 -1.41", "As -0.01 2.14 -1.41 → -0.03 2.15 -1.41", "As -2.13 0.00 1.41 → -2.04 0.00 1.35", "Ga 2.15 -2.15 0.00 → 2.19 -2.31 0.10", "Ga 2.15 2.15 0.00 → 2.19 2.31 0.10", "In -0.01 0.00 -3.09 → -0.18 0.00 -3.24", "Ga -2.15 -2.15 0.00 → -2.10 -2.08 0.01", "Ga -2.15 2.15 0.01 → -2.10 2.08 0.01", "In 0.00 0.00 3.10 → -0.01 0.00 3.00"]}, "run_times": ["r²SCAN single point, in the DFT code, 2 runs (65 atoms): 34 to 39 s each on 16 vCPUs (AMD EPYC).", "HSE06 single point, in the DFT code, 2 runs (65 atoms): 235 to 260 s each on 16 vCPUs (AMD EPYC).", "RPA+ single point on r²SCAN's orbitals, in the DFT code, 2 runs (65 atoms): 2,047 to 2,233 s each on 32 vCPUs (AMD EPYC).", "RPA+ single point on HSE06's orbitals, in the DFT code, with no result, 2 runs (65 atoms): 1,058 to 1,218 s each on 32 vCPUs (AMD EPYC).", "RPA+ single point on HSE06's orbitals, in the DFT code, 2 runs (65 atoms): 3,169 to 3,878 s each on 60 vCPUs (Intel Xeon)."]}